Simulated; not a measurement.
{"formula": "La3ON2", "space_group": "P-3m1", "property": "Bader charges", "method": {"name": "r²SCAN, with Bader's analysis of the density", "program": "our DFT code", "known_error": "In our tests on over 100 crystals, our DFT code's and VASP's mean charges of an element differed by 0.01 e in the median, and by about 0.3 e at most, in perchlorates, where our DFT code's match a calculation with all the electrons."}, "notes": ["Sites are numbered by element in the order of the structure's list, and are given only where an element's atoms differ by 0.05 e or more.", "A Bader charge is not an oxidation state: in a salt it's usually smaller, and in an alloy it also counts how the atoms share the space.", "Our own script averages the atoms' charges, and gives any maximum of the density on a bond between two like atoms of a non-metal or metalloid to those atoms.", "Electrons between the atoms, as in an electride, count as an atom's unless the density has a maximum there."], "structure": {"cell": {"a": 3.711, "c": 9.1}, "sites": [["La", "1a", 0, 0, 0], ["La", "2d", "1/3", "2/3", 0.3279], ["N", "2d", "1/3", "2/3", 0.8223], ["O", "1b", 0, 0, 0.5]], "relaxed_in": "r²SCAN", "starting_structure": "a guess, made by putting other elements into a known structure and scaling its cell"}, "values": {"mean_charges_e": {"La": 1.72, "O": -1.46, "N": -1.84}, "charges_of_unlike_sites_e": {"La1": 1.65, "La2": 1.75}, "mean_basin_volumes_Å3": {"La": 20.3, "N": 16.4, "O": 14.8}}, "ground_state": {"method": "r²SCAN", "program": "our DFT code", "energy_above_hull_meV_per_atom": 0, "magnetic_order": "none"}, "run_times": {"this_property": ["Our DFT code, r²SCAN single point with Bader charges (6 atoms, 882 k-points): 10 s on 4 vCPUs (AMD EPYC)."]}}